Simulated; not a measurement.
{"property": "nucleation of a metal on a surface: a small cluster, flat against heaped", "metal": "In", "atoms": 6, "substrate": "Ru(0001), with a full layer of H in fcc hollows", "series": ["In clusters on Ru(0001), with a full layer of H in fcc hollows, by the number of atoms", "Clusters of 6 atoms on Ru(0001), with a full layer of H in fcc hollows, by the metal", "Clusters of 6 In atoms, by the substrate"], "slab": "The slab was cut from the bulk crystal, with 4 atomic layers. The lowest 2 are held at the bulk's places. Its cell has 80 atoms.", "method": "Plane-wave PAW DFT, with a dipole correction, a 3×3 k-mesh and 0.15 eV of Gaussian smearing, from which the energies are extrapolated to none. r²SCAN+rVV10 (cutoff 510 eV) chose the structures. RPBE (510 eV) and PBEsol (510 eV) relaxed those again wherever they give a value, with no wider search. All are on r²SCAN+rVV10's lattice. In the DFT code each final energy had a search for lower electronic states with collinear spins, which doesn't try every magnetic order. There is no spin–orbit, zero-point or thermal term, and no vibrations were calculated. The free atom is in each method's lowest state, which needn't be the real atom's.", "search": "The learned potentials PET-MAD-S v1.6.0 and PET-OMat-S v1.0.0 (with D3) and a third one relaxed 490 random, grown and altered starts, and any that split or came within 4.3 Å of its periodic image was dropped. r²SCAN+rVV10 at 450 eV on a 2×2 k-mesh shifted off Γ began to relax 19 of their low structures, and went on with 8, of which 4 had the full settings. A potential also chose some of the relaxations' steps, but every structure here ends on DFT's own forces (at most 0.06 eV/Å, or 0.08 in the other relaxed methods).", "definitions": "A cluster is heaped if an atom sits on top of others, or stands over 1.2 Å above one and clearly further from the slab, so an upright one counts. Any other is called flat, and can be tilted, puckered or even three-dimensional. Either may be a saddle. One under which a bond of the slab has parted counts apart, as reacted. Reactions, alloying and defects weren't searched for. But for their difference, the energies are of the lower of flat and heaped, and a positive binding is a gain.", "known_errors": "This method missed our own marks against measurements. In r²SCAN+rVV10, dimers' binding on metals had a median error of 47% (0.09 eV; always guessing the measured median gives 34%), too strong in 6 of 14, with the right sign in 10 of 11 changes over 0.1 eV. Lone atoms' binding, nearly all on metals, had a median error of 26% (0.53 eV; always guessing the measured median gives 15%), too strong in 21 of 26, with the right sign in 48 of 62 changes over 0.1 eV. Whether the flat cluster of six is the lower gave the observed wetting in 50 of 59 pairs, and wrongly said 'wets' in 9 and 'does not wet' in 0, while guessing that metals alone are wetted gets 50. No nitride, silica or passivated face was among these. A search of twice the effort from another seed, on 25 random pairs of this sort, ended over 0.1 eV lower for 8 of 129 structures and as much higher for 1 (by at most 1.2 eV, or 11% of that one's binding against free atoms). It found 6 forms that the first hadn't, and missed 3. With a denser mesh (and a metal one layer thicker) or a wider sheet, the binding per atom of 12 clusters of four against free atoms moved by at most 0.09 eV (2%). Heaped less flat moved by at most 0.11 eV (10% of its mean size), but for one case whose new search missed the lowest heap, by 2.0 eV.", "doubts": ["Some of these results are doubtful; see the notes after them."], "energies_eV": {"heaped less flat, for the whole cluster (positive if flat is lower)": {"r²SCAN+rVV10": 0.33, "RPBE": 0.19, "PBEsol": 0.26}, "binding per atom, against lone adatoms": {"r²SCAN+rVV10": 0.05, "RPBE": -0.09, "PBEsol": 0.07}, "binding of the last atom, against a lone adatom": {"r²SCAN+rVV10": -0.05, "RPBE": -0.22, "PBEsol": -0.09}, "binding per atom, against free atoms": {"r²SCAN+rVV10": 2.61, "RPBE": 1.81, "PBEsol": 2.63}, "binding against two clusters, of 4 and 2 atoms": {"r²SCAN+rVV10": 0.03, "RPBE": -0.24, "PBEsol": 0.02}, "binding against two clusters, of 3 and 3 atoms": {"r²SCAN+rVV10": 0.0, "RPBE": -0.29, "PBEsol": -0.05}}, "agreement_on_the_sign": {"heaped less flat, for the whole cluster (positive if flat is lower)": "all 3 methods agree", "binding per atom, against lone adatoms": "the methods disagree"}, "structures_in_r²SCAN+rVV10": {"surface_cell_ang": [[10.79, 0.0], [-5.39, 9.34]], "flat": {"shape": "planar", "raised_atoms": 0, "distances_between_neighbours_ang": [3.16, 3.17, 3.2, 3.22, 3.22, 3.24, 3.45], "each_atom's_nearest_in_the_slab_ang": ["H 2.21, H 2.34", "H 2.25, H 2.33", "H 2.34, H 2.34, H 2.34", "H 2.22, H 2.32", "H 2.22, H 2.29", "H 2.16"], "heights_over_the_clean_slab's_highest_atom_but_H_ang": [2.8, 2.8, 2.72, 2.78, 2.76, 2.84], "largest_move_of_a_slab_atom_but_H_ang": 0.05, "bader_charge_e": 2.18, "atoms'_Hirshfeld_moments_muB": [0.0, 0.0, 0.0, 0.0, 0.0, 0.0], "moment_of_the_cell_muB": 0.0, "work_function_eV": 4.21, "binding_within_the_cluster_lifted_off_and_frozen_eV": 7.18, "binding_of_that_frozen_cluster_to_the_slab_eV": 8.5, "distance_to_its_periodic_image_ang": 4.4, "atoms_from_its_middle_ang": ["In -1.46 3.65 0.01", "In 1.77 -1.88 0.02", "In 0.01 0.79 -0.07", "In -3.15 0.64 0.00", "In -0.38 -4.21 -0.02", "In 3.22 1.01 0.06"], "nearest_slab_atoms_ang": ["H 4.13 1.60 -1.81", "H -2.75 3.92 -1.77", "H 0.06 -5.50 -1.77", "H -4.06 1.62 -1.78", "H 1.39 -3.18 -1.78", "H -1.36 -3.07 -1.76", "H -2.68 -0.81 -1.75", "H 2.79 -0.77 -1.76", "H -0.03 -0.84 -1.73", "H 0.05 3.92 -1.75", "H -1.39 1.61 -1.76", "H 1.40 1.65 -1.74", "Ru -1.35 -4.66 -2.76", "Ru -4.03 0.00 -2.76", "Ru -1.32 4.69 -2.76", "Ru 2.73 -2.33 -2.75", "Ru -1.33 0.01 -2.74", "H -2.66 -5.45 -1.72", "Ru 1.37 0.01 -2.74", "Ru 0.02 2.35 -2.75", "H -1.35 6.23 -1.72", "Ru 4.08 0.00 -2.77", "H -5.38 -0.75 -1.72", "Ru 2.72 2.36 -2.77", "Ru -2.69 2.35 -2.77", "Ru 1.36 -4.68 -2.80", "Ru 0.02 -2.33 -2.77"]}, "heaped": {"shape": "three-dimensional", "raised_atoms": 1, "distances_between_neighbours_ang": [3.07, 3.07, 3.07, 3.15, 3.17, 3.27, 3.28, 3.32, 3.71], "each_atom's_nearest_in_the_slab_ang": ["H 2.24, H 2.32, H 2.39", "H 2.23, H 2.30", "H 2.11, H 2.33", "H 2.23, H 2.31", "H 2.09", "H 4.30"], "heights_over_the_clean_slab's_highest_atom_but_H_ang": [2.67, 2.79, 2.68, 2.8, 2.65, 5.08], "largest_move_of_a_slab_atom_but_H_ang": 0.06, "bader_charge_e": 1.99, "atoms'_Hirshfeld_moments_muB": [0.0, 0.0, 0.0, 0.0, 0.0, 0.0], "moment_of_the_cell_muB": 0.0, "work_function_eV": 4.11, "binding_within_the_cluster_lifted_off_and_frozen_eV": 7.59, "binding_of_that_frozen_cluster_to_the_slab_eV": 7.76, "distance_to_its_periodic_image_ang": 4.3, "atoms_from_its_middle_ang": ["In 0.07 -0.42 -0.44", "In -1.83 -2.95 -0.32", "In 1.58 2.54 -0.44", "In 1.88 -3.00 -0.31", "In -1.69 2.34 -0.46", "In -0.02 1.49 1.97"], "nearest_slab_atoms_ang": ["H -2.80 2.91 -2.14", "H 2.81 2.88 -2.13", "H -1.32 -4.20 -2.10", "H 1.32 -4.20 -2.10", "H 0.00 -1.92 -2.10", "H -2.72 -1.79 -2.09", "H 2.73 -1.79 -2.09", "H 1.46 0.50 -2.06", "H -0.01 2.95 -2.08", "H -1.45 0.48 -2.05", "Ru 1.35 3.65 -3.08", "Ru 2.71 -3.37 -3.09", "Ru -2.71 -3.37 -3.09", "Ru -1.35 3.65 -3.09", "Ru 1.36 -1.03 -3.06", "Ru -2.71 1.30 -3.08", "H 4.04 -4.17 -2.05", "Ru -1.35 -1.04 -3.07", "H -4.03 -4.17 -2.05", "Ru 0.00 1.30 -3.08", "Ru 2.72 1.30 -3.09", "H -4.03 0.53 -2.05", "Ru 0.00 -3.40 -3.11"]}}, "lone_adatom": {"binding_against_the_free_atom_eV": {"r²SCAN+rVV10": 2.56, "RPBE": 1.9, "PBEsol": 2.56}, "in_r²SCAN+rVV10": {"each_atom's_nearest_in_the_slab_ang": ["H 2.36, H 2.37, H 2.37"], "heights_over_the_clean_slab's_highest_atom_but_H_ang": [2.76], "largest_move_of_a_slab_atom_but_H_ang": 0.02, "bader_charge_e": 0.55, "atoms'_Hirshfeld_moments_muB": [0.0], "moment_of_the_cell_muB": 0.0, "work_function_eV": 4.59}}, "free_atom's_unpaired_electrons": {"r²SCAN+rVV10": 1.0, "RPBE": 1.0, "PBEsol": 1.0}, "clean_slab_in_r²SCAN+rVV10": {"work_function_eV": 5.06}, "other_runs": "Those of the lone adatom, the clean slab and the other references are in this pair's record of two atoms, and each smaller cluster's in its own.", "notes_on_the_results": {"doubts": ["With 5 and 6 In a learned potential gave a lower structure that came too near its periodic image, such as an endless chain, so a larger cell may hold a lower and longer shape."]}, "run_times": ["relaxations with a learned potential, and not DFT, 4 runs (86 atoms): 1 to 16 s each on one shared H100.", "search for a cluster's structures on the learned potential PET-MAD-S v1.6.0 (86 atoms): 307 s on 8 vCPUs (AMD EPYC).", "search for a cluster's structures on the learned potential PET-OMat-S v1.0.0 (86 atoms): 254 s on 8 vCPUs (Intel Xeon).", "r²SCAN+rVV10 points of a first look at a cluster, in the DFT code, 4 runs (86 atoms): 90 to 193 s each on 8 vCPUs (AMD EPYC, AMD EPYC 9755, Intel Xeon).", "r²SCAN+rVV10 points of a first look at a cluster (first steps chosen on PET-OMat-S v1.0.0, corrected to them), in the DFT code, 4 runs (86 atoms): 83 to 301 s each on 8 vCPUs (AMD EPYC 9755, Intel Xeon).", "r²SCAN+rVV10 points of a first look at a cluster (first steps chosen on PET-MAD-S v1.6.0, corrected to them), in the DFT code, 11 runs (86 atoms): 73 to 191 s each on 8 vCPUs (AMD EPYC, AMD EPYC 9755, Intel Xeon).", "r²SCAN+rVV10 points that relax a cluster (first steps chosen on PET-MAD-S v1.6.0, corrected to them), in the DFT code, 3 runs (86 atoms): 143 to 623 s each on 8 vCPUs (Intel Xeon).", "r²SCAN+rVV10 points that relax a cluster, with the search for lower states (first steps chosen on PET-MAD-S v1.6.0, corrected to them), in the DFT code, 2 runs (86 atoms): 1,653 to 3,394 s each on 16 vCPUs (Intel Xeon).", "r²SCAN+rVV10 points that relax a cluster, with the search for lower states, in the DFT code, 2 runs (86 atoms): 1,119 to 1,564 s each on 16 vCPUs (Intel Xeon).", "RPBE points that relax a cluster, with the search for lower states (first steps chosen on PET-MAD-S v1.6.0, corrected to them), in the DFT code (86 atoms): 621 s on 16 vCPUs (Intel Xeon).", "PBEsol points that relax a cluster, with the search for lower states (first steps chosen on PET-MAD-S v1.6.0, corrected to them), in the DFT code (86 atoms): 1,137 s on 16 vCPUs (Intel Xeon).", "r²SCAN+rVV10 single points of a cluster lifted off its slab, with the search for lower states, in the DFT code, 2 runs (6 atoms): 482 to 826 s each on 8 vCPUs (AMD EPYC 9755, Intel Xeon).", "RPBE points that relax a cluster, with the search for lower states, in the DFT code (86 atoms): 468 s on 16 vCPUs (Intel Xeon).", "PBEsol points that relax a cluster, with the search for lower states, in the DFT code (86 atoms): 407 s on 16 vCPUs (Intel Xeon)."]}